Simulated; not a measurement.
{"subject": "Diffusion of Zn along the (11-22)[1-100] symmetric tilt boundary of Ru (hcp)", "series": ["Solutes and the host's own atoms diffusing along the (11-22)[1-100] symmetric tilt boundary of Ru (hcp), in which the moving element changes", "Diffusion of Zn along grain boundaries of Ru (hcp), in which the boundary changes", "Diffusion of Zn along the (11-22)[1-100] symmetric tilt boundary of metals, in which the host changes"], "method": "Plane-wave PAW r²SCAN, at a cutoff of 450 eV, with no spin–orbit coupling, zero-point energy, tunnelling or entropy. The periodic cell has 176 sites and one defect, 10.1 Å from its images. Its size is fixed, as are the atoms at its second boundary, 12.7 Å away. The perfect crystal's cell has 96 sites, and meshes that are about as dense. A learned potential proposed the defect's forms and the hops between them, some of several atoms at once, within about 4.5 Å of the boundary. An optimiser of ours then relaxed on r²SCAN's forces the forms that might be lowest, and the forms and saddles of the lowest routes, aiming at 0.03 eV/Å, on 4 k-points and with a Gaussian smearing of 0.25 eV. Those runs had no spin. It passed by those of the host's hops that the potential, corrected by the case's DFT results, put about 0.3 eV or more under their route's top. Hops in which atoms pass from site to site in a ring round the cell were left out. Each relaxed hop was traced from end to end, in steps that move no atom by more than about 1 Å, so a short one may have no points but its ends and its top. No frequencies were calculated. Each energy is a single point on 25 k-points, with a search for lower electronic states, extrapolated from a smearing of 0.15 eV. There the program solves a few k-points and interpolates to the rest, and the search's trials take a coarser mesh. The other methods are such single points on r²SCAN's deciding structures, on 25 k-points, scaled to their own volume of Ru: PBEsol (360 eV, lengths × 0.9954) and RPBE (360 eV, lengths × 1.0116). Lengths, charges and moments are r²SCAN's. A route is a chain of hops that carries Zn on without end, at least partly along the named direction, and its migration barrier is its highest point over that defect's lowest form. A guest and its vacancy or extra atom travel together, within about half the cell's width, so routes on which they part are left out. Each activation energy counts from the lowest state in its own cell, so where the boundary binds the mover it can have a higher one than the crystal and still carry more. An activation energy adds the cost of forming that defect from the lowest state of Zn in the same cell, with the host's atoms taken from or given to the perfect crystal.", "known_errors": "In random cases without a gap, a second search, twice as hard and on another potential, changed the easiest direction's value by 0.03 eV on average (2% of the mean value), and by over 0.1 eV in 4 of 32, and the other direction's by 0.02 eV on average (1% of the mean value), and by over 0.1 eV in 3 of 32. In tests, mostly of metals' grain boundaries, a new search in a cell of about twice the area changed the easiest direction's value by 0.15 eV on average (8% of the mean value), and by over 0.1 eV in 7 of 12, and the other direction's by 0.13 eV on average (6% of the mean value), and by over 0.1 eV in 3 of 11. One ordered boundary or interface at 0 K isn't a real one, which is more disordered and has many routes.", "lab_check": "This sort missed its lab check, of activation energies in metals. Differences between guests in one metal were off by 0.41 eV, or 148% of their measured size. Differences between metals' self-diffusion were off by 0.50 eV, or 54% of their measured size. Most guests' measurements are of the triple product, which includes segregation, and were compared with the route's top over the guest in the perfect crystal. The median of three of our higher-energy boundaries stood for a polycrystal. Each was taken in its easiest direction, though a real polycrystal needs the harder ones too.", "clean_boundary": {"method": "r²SCAN", "crystal": "hcp", "disorientation_deg": 64.8, "energy_J_m2": 0.768, "excess_volume_A": 0.13, "work_of_separation_J_m2": 6.07, "roomiest_hole_radius_A": 2.03, "roomiest_hole_radius_in_the_bulk_A": 1.89, "repeat_in_coincidence_cells": 1, "found_by": "A search of 2,347 trials on interatomic potentials, ranked by the learned PET-MAD, varied the grains' slide, the boundary's number of atoms and its repeat, at the crystal's composition. r²SCAN relaxed the lowest candidates, and this is the lowest of those that ended soundly, or the simplest that ties with it."}, "in_the_perfect_crystal": [{"defect": "Zn on a site", "searched": {"PET-MAD": {"starts": 5, "forms": 1}, "r²SCAN": {"forms": 1}}, "forms": [{"form": "A", "Zn": {"neighbours_A": {"Ru": [2.67, 2.67, 2.67, 2.67, 2.67, 2.67, 2.72, 2.72, 2.72, 2.72, 2.72, 2.73]}, "next_atom_beyond_those_A": 3.78, "Voronoi_volume_A3": 13.8, "from_the_nearest_Ru_site_A": 0.0, "Bader_charge_e": 0.32}, "over_the_lowest_form_eV": {"r²SCAN": 0.0}}], "lowest_form_over_the_lowest_state_of_Zn_here_eV": {"r²SCAN": 0.0, "PBEsol": 0.0, "RPBE": 0.0}}, {"defect": "Zn in place of Ru, with one Ru vacancy", "searched": {"PET-MAD": {"starts": 40, "forms": 10, "paths": 32}, "r²SCAN": {"forms": 8, "paths": 2, "further_tops_looked_at": 4}}, "forms": [{"form": "A", "Zn": {"neighbours_A": {"Ru": [2.63, 2.63, 2.67, 2.67, 2.69, 2.71, 2.71, 2.71, 2.71, 2.75, 2.75]}, "next_atom_beyond_those_A": 3.73, "Voronoi_volume_A3": 15.0, "from_the_nearest_Ru_site_A": 0.06, "Bader_charge_e": 0.3}, "emptiest_Ru_site_before_it_was_emptied": {"neighbours_A": {"Ru": [2.64, 2.64, 2.64, 2.64, 2.64, 2.64, 2.7, 2.7, 2.7, 2.7, 2.7, 2.7]}, "next_atom_beyond_those_A": 3.78, "Voronoi_volume_A3": 13.5}, "nearest_atom_to_that_site_now_A": 2.58, "Zn_to_that_A": 2.58, "over_the_lowest_form_eV": {"r²SCAN": 0.0}}, {"form": "B", "Zn": {"neighbours_A": {"Ru": [2.65, 2.65, 2.65, 2.65, 2.68, 2.68, 2.69, 2.71, 2.74, 2.75, 2.8]}, "next_atom_beyond_those_A": 3.72, "Voronoi_volume_A3": 15.0, "from_the_nearest_Ru_site_A": 0.05, "Bader_charge_e": 0.29}, "emptiest_Ru_site_before_it_was_emptied": {"neighbours_A": {"Ru": [2.64, 2.64, 2.64, 2.64, 2.64, 2.64, 2.7, 2.7, 2.7, 2.7, 2.7, 2.7]}, "next_atom_beyond_those_A": 3.78, "Voronoi_volume_A3": 13.5}, "nearest_atom_to_that_site_now_A": 2.61, "Zn_to_that_A": 2.65, "over_the_lowest_form_eV": {"r²SCAN": 0.06}}], "lowest_form_over_the_lowest_state_of_Zn_here_eV": {"r²SCAN": 2.55, "PBEsol": 2.76, "RPBE": 2.38}, "main_hops": [{"hop": 1, "between_forms": ["A", "A"], "atoms_that_move_A": [["Zn", 2.51]], "Zn_at_the_top": {"neighbours_A": {"Ru": [2.44, 2.44, 2.44, 2.44]}, "next_atom_beyond_those_A": 2.98, "Voronoi_volume_A3": 17.3, "Bader_charge_e": 0.37}, "top_over_its_two_ends_eV": {"r²SCAN": [0.93, 0.93]}, "top_over_the_lowest_form_eV": {"r²SCAN": 0.93}}, {"hop": 2, "between_forms": ["A", "B"], "atoms_that_move_A": [["Ru", 2.63]], "Ru_at_the_top": {"neighbours_A": {"Ru": [2.43, 2.43, 2.46], "Zn": [2.5]}, "next_atom_beyond_those_A": 2.95, "Voronoi_volume_A3": 17.3, "Bader_charge_e": 0.01}, "top_over_its_two_ends_eV": {"r²SCAN": [2.16, 2.1]}, "top_over_the_lowest_form_eV": {"r²SCAN": 2.16}}], "lowest_route_in_any_direction": {"hops_in_a_repeat": 6, "repeat_A": 4.26, "highest_hop": 2, "migration_barrier_eV": {"r²SCAN": 2.16, "PBEsol": 2.23, "RPBE": 2.02}}}, {"defect": "Zn as an interstitial, or on a site beside an interstitial Ru atom", "not_calculated": "The learned potential put this defect's forms, and any routes that it found, over 1 eV above another's."}], "at_the_boundary": [{"defect": "Zn on a site", "searched": {"PET-MAD": {"starts": 20, "forms": 4}, "r²SCAN": {"forms": 4}}, "forms": [{"form": "A", "Zn": {"height_A": 0.0, "neighbours_A": {"Ru": [2.63, 2.71, 2.71, 2.73, 2.73, 2.73, 2.73, 2.73, 2.75, 2.75, 2.78, 2.78]}, "next_atom_beyond_those_A": 3.76, "Voronoi_volume_A3": 14.6, "from_the_nearest_Ru_site_A": 0.06, "Bader_charge_e": 0.32}, "over_the_lowest_form_eV": {"r²SCAN": 0.0}}, {"form": "B", "Zn": {"height_A": 1.27, "neighbours_A": {"Ru": [2.54, 2.62, 2.64, 2.65, 2.68, 2.68, 2.69, 2.69, 2.7, 2.75, 2.79]}, "next_atom_beyond_those_A": 3.65, "Voronoi_volume_A3": 14.1, "from_the_nearest_Ru_site_A": 0.03, "Bader_charge_e": 0.3}, "over_the_lowest_form_eV": {"r²SCAN": 0.09}}], "lowest_form_over_the_lowest_state_of_Zn_here_eV": {"r²SCAN": 0.0, "PBEsol": 0.0, "RPBE": 0.0}}, {"defect": "Zn in place of Ru, with one Ru vacancy", "searched": {"PET-MAD": {"starts": 164, "forms": 134, "paths": 417}, "r²SCAN": {"forms": 25, "paths": 11, "further_tops_looked_at": 15}}, "forms": [{"form": "A", "Zn": {"height_A": 0.02, "neighbours_A": {"Ru": [2.62, 2.7, 2.7, 2.71, 2.71, 2.72, 2.73, 2.73, 2.74, 2.77, 2.79]}, "next_atom_beyond_those_A": 3.72, "Voronoi_volume_A3": 15.4, "from_the_nearest_Ru_site_A": 0.06, "Bader_charge_e": 0.28}, "emptiest_Ru_site_before_it_was_emptied": {"height_A": 1.25, "neighbours_A": {"Ru": [2.5, 2.61, 2.63, 2.65, 2.65, 2.67, 2.67, 2.67, 2.68, 2.75, 2.76]}, "next_atom_beyond_those_A": 3.64, "Voronoi_volume_A3": 13.8}, "nearest_atom_to_that_site_now_A": 2.41, "Zn_to_that_A": 2.71, "over_the_lowest_form_eV": {"r²SCAN": 0.0}}, {"form": "B", "Zn": {"height_A": 1.04, "neighbours_A": {"Ru": [2.62, 2.65, 2.65, 2.65, 2.71, 2.71, 2.76, 2.77, 2.8, 2.87]}, "next_atom_beyond_those_A": 3.46, "Voronoi_volume_A3": 16.5, "from_the_nearest_Ru_site_A": 0.21, "Bader_charge_e": 0.33}, "emptiest_Ru_site_before_it_was_emptied": {"height_A": 1.25, "neighbours_A": {"Ru": [2.5, 2.61, 2.63, 2.65, 2.65, 2.67, 2.67, 2.67, 2.68, 2.75, 2.76]}, "next_atom_beyond_those_A": 3.64, "Voronoi_volume_A3": 13.8}, "nearest_atom_to_that_site_now_A": 2.29, "Zn_to_that_A": 2.29, "over_the_lowest_form_eV": {"r²SCAN": 0.0}}, {"form": "C", "Zn": {"height_A": 1.25, "neighbours_A": {"Ru": [2.51, 2.6, 2.63, 2.66, 2.66, 2.68, 2.71, 2.75, 2.8, 2.85]}, "next_atom_beyond_those_A": 3.45, "Voronoi_volume_A3": 15.6, "from_the_nearest_Ru_site_A": 0.14, "Bader_charge_e": 0.31}, "emptiest_Ru_site_before_it_was_emptied": {"height_A": 1.25, "neighbours_A": {"Ru": [2.5, 2.61, 2.63, 2.65, 2.65, 2.67, 2.67, 2.67, 2.68, 2.75, 2.76]}, "next_atom_beyond_those_A": 3.64, "Voronoi_volume_A3": 13.8}, "nearest_atom_to_that_site_now_A": 2.37, "Zn_to_that_A": 2.5, "over_the_lowest_form_eV": {"r²SCAN": 0.02}}, {"form": "D", "Zn": {"height_A": 1.27, "neighbours_A": {"Ru": [2.52, 2.58, 2.6, 2.68, 2.72, 2.73, 2.74, 2.75, 2.77, 2.79]}, "next_atom_beyond_those_A": 3.47, "Voronoi_volume_A3": 15.6, "from_the_nearest_Ru_site_A": 0.12, "Bader_charge_e": 0.3}, "emptiest_Ru_site_before_it_was_emptied": {"height_A": 1.25, "neighbours_A": {"Ru": [2.5, 2.61, 2.63, 2.65, 2.65, 2.67, 2.67, 2.67, 2.68, 2.75, 2.76]}, "next_atom_beyond_those_A": 3.64, "Voronoi_volume_A3": 13.8}, "nearest_atom_to_that_site_now_A": 2.37, "Zn_to_that_A": 2.53, "over_the_lowest_form_eV": {"r²SCAN": 0.03}}, {"form": "E", "Zn": {"height_A": 0.03, "neighbours_A": {"Ru": [2.62, 2.69, 2.72, 2.72, 2.73, 2.73, 2.74, 2.75, 2.75, 2.76, 2.79]}, "next_atom_beyond_those_A": 3.75, "Voronoi_volume_A3": 15.4, "from_the_nearest_Ru_site_A": 0.09, "Bader_charge_e": 0.28}, "emptiest_Ru_site_before_it_was_emptied": {"height_A": 1.25, "neighbours_A": {"Ru": [2.5, 2.61, 2.63, 2.65, 2.65, 2.67, 2.67, 2.67, 2.68, 2.75, 2.76]}, "next_atom_beyond_those_A": 3.64, "Voronoi_volume_A3": 13.8}, "nearest_atom_to_that_site_now_A": 2.39, "Zn_to_that_A": 2.7, "over_the_lowest_form_eV": {"r²SCAN": 0.1}}, {"form": "F", "Zn": {"height_A": 0.0, "neighbours_A": {"Ru": [2.64, 2.71, 2.71, 2.72, 2.72, 2.73, 2.73, 2.74, 2.75, 2.76, 2.77, 2.81]}, "next_atom_beyond_those_A": 3.75, "Voronoi_volume_A3": 14.6, "from_the_nearest_Ru_site_A": 0.06, "Bader_charge_e": 0.32}, "emptiest_Ru_site_before_it_was_emptied": {"height_A": 1.25, "neighbours_A": {"Ru": [2.5, 2.61, 2.63, 2.65, 2.65, 2.67, 2.67, 2.67, 2.68, 2.75, 2.76]}, "next_atom_beyond_those_A": 3.64, "Voronoi_volume_A3": 13.8}, "nearest_atom_to_that_site_now_A": 2.36, "Zn_to_that_A": 4.67, "over_the_lowest_form_eV": {"r²SCAN": 0.1}}, {"form": "G", "Zn": {"height_A": 1.3, "neighbours_A": {"Ru": [2.51, 2.59, 2.63, 2.64, 2.65, 2.67, 2.67, 2.69, 2.69, 2.77, 2.79]}, "next_atom_beyond_those_A": 3.67, "Voronoi_volume_A3": 13.9, "from_the_nearest_Ru_site_A": 0.06, "Bader_charge_e": 0.27}, "emptiest_Ru_site_before_it_was_emptied": {"height_A": 1.25, "neighbours_A": {"Ru": [2.5, 2.61, 2.63, 2.65, 2.65, 2.67, 2.67, 2.67, 2.68, 2.75, 2.76]}, "next_atom_beyond_those_A": 3.64, "Voronoi_volume_A3": 13.8}, "nearest_atom_to_that_site_now_A": 2.37, "Zn_to_that_A": 3.69, "over_the_lowest_form_eV": {"r²SCAN": 0.33}}, {"form": "H", "Zn": {"height_A": 1.24, "neighbours_A": {"Ru": [2.53, 2.62, 2.64, 2.66, 2.67, 2.67, 2.71, 2.73, 2.74, 2.76]}, "next_atom_beyond_those_A": 3.63, "Voronoi_volume_A3": 15.3, "from_the_nearest_Ru_site_A": 0.05, "Bader_charge_e": 0.26}, "emptiest_Ru_site_before_it_was_emptied": {"height_A": 0.0, "neighbours_A": {"Ru": [2.65, 2.65, 2.67, 2.67, 2.69, 2.69, 2.73, 2.73, 2.75, 2.75, 2.76, 2.76]}, "next_atom_beyond_those_A": 3.81, "Voronoi_volume_A3": 14.2}, "nearest_atom_to_that_site_now_A": 2.6, "Zn_to_that_A": 2.62, "over_the_lowest_form_eV": {"r²SCAN": 0.38}}, {"form": "I", "Zn": {"height_A": 1.27, "neighbours_A": {"Ru": [2.54, 2.63, 2.64, 2.65, 2.66, 2.66, 2.68, 2.68, 2.73, 2.76]}, "next_atom_beyond_those_A": 3.65, "Voronoi_volume_A3": 15.1, "from_the_nearest_Ru_site_A": 0.04, "Bader_charge_e": 0.27}, "emptiest_Ru_site_before_it_was_emptied": {"height_A": 0.0, "neighbours_A": {"Ru": [2.65, 2.65, 2.67, 2.67, 2.69, 2.69, 2.73, 2.73, 2.75, 2.75, 2.76, 2.76]}, "next_atom_beyond_those_A": 3.81, "Voronoi_volume_A3": 14.2}, "nearest_atom_to_that_site_now_A": 2.58, "Zn_to_that_A": 2.73, "over_the_lowest_form_eV": {"r²SCAN": 0.54}}], "lowest_form_over_the_lowest_state_of_Zn_here_eV": {"r²SCAN": 2.14, "PBEsol": 2.3, "RPBE": 1.97}, "main_hops": [{"hop": 1, "between_forms": ["D", "C"], "atoms_that_move_A": [["Zn", 2.38]], "Zn_at_the_top": {"height_A": 1.06, "neighbours_A": {"Ru": [2.45, 2.49, 2.53, 2.59, 2.65, 2.88, 2.89, 3.05]}, "next_atom_beyond_those_A": 3.12, "Voronoi_volume_A3": 17.1, "Bader_charge_e": 0.35}, "top_over_its_two_ends_eV": {"r²SCAN": [0.27, 0.28]}, "top_over_the_lowest_form_eV": {"r²SCAN": 0.3}}, {"hop": 2, "between_forms": ["D", "G"], "atoms_that_move_A": [["Ru", 2.25]], "Ru_at_the_top": {"height_A": 0.04, "neighbours_A": {"Ru": [2.48, 2.53, 2.61, 2.83, 2.83, 2.85], "Zn": [2.85]}, "next_atom_beyond_those_A": 3.25, "Voronoi_volume_A3": 17.9, "Bader_charge_e": 0.13, "moment_muB": 1.07}, "top_over_its_two_ends_eV": {"r²SCAN": [1.25, 0.95]}, "top_over_the_lowest_form_eV": {"r²SCAN": 1.28}}, {"hop": 3, "between_forms": ["I", "E"], "atoms_that_move_A": [["Zn", 2.68]], "Zn_at_the_top": {"height_A": 0.69, "neighbours_A": {"Ru": [2.36, 2.38, 2.56, 2.57, 2.67, 2.84]}, "next_atom_beyond_those_A": 3.2, "Voronoi_volume_A3": 17.4, "Bader_charge_e": 0.34}, "top_over_its_two_ends_eV": {"r²SCAN": [0.82, 1.27]}, "top_over_the_lowest_form_eV": {"r²SCAN": 1.36}}, {"hop": 4, "between_forms": ["B", "G"], "atoms_that_move_A": [["Ru", 2.51]], "Ru_at_the_top": {"height_A": 1.01, "neighbours_A": {"Ru": [2.44, 2.48, 2.55, 2.55, 2.75, 2.84], "Zn": [2.61]}, "next_atom_beyond_those_A": 3.15, "Voronoi_volume_A3": 16.8, "Bader_charge_e": 0.02}, "top_over_its_two_ends_eV": {"r²SCAN": [1.39, 1.07]}, "top_over_the_lowest_form_eV": {"r²SCAN": 1.4}}, {"hop": 5, "between_forms": ["C", "H"], "atoms_that_move_A": [["Ru", 2.76]], "Ru_at_the_top": {"height_A": 0.69, "neighbours_A": {"Ru": [2.35, 2.43, 2.79, 2.82, 2.88, 2.98, 2.99], "Zn": [2.48]}, "next_atom_beyond_those_A": 3.38, "Voronoi_volume_A3": 17.6, "Bader_charge_e": 0.06}, "top_over_its_two_ends_eV": {"r²SCAN": [1.81, 1.46]}, "top_over_the_lowest_form_eV": {"r²SCAN": 1.83}}, {"hop": 6, "between_forms": ["one that isn't listed", "one that isn't listed"], "atoms_that_move_A": [["Ru", 2.75]], "Ru_at_the_top": {"height_A": 0.68, "neighbours_A": {"Ru": [2.35, 2.44, 2.45]}, "next_atom_beyond_those_A": 2.84, "Voronoi_volume_A3": 17.7, "Bader_charge_e": 0.1}, "top_over_the_lowest_form_eV": {"r²SCAN": 1.85}}, {"hop": 7, "between_forms": ["I", "H"], "atoms_that_move_A": [["Ru", 2.56]], "Ru_at_the_top": {"height_A": 0.02, "neighbours_A": {"Ru": [2.48, 2.5, 2.63, 2.65, 2.66, 2.7, 2.78], "Zn": [2.78]}, "next_atom_beyond_those_A": 3.53, "Voronoi_volume_A3": 17.6, "Bader_charge_e": 0.03}, "top_over_its_two_ends_eV": {"r²SCAN": [1.33, 1.5]}, "top_over_the_lowest_form_eV": {"r²SCAN": 1.88}}], "lowest_route_along_[1-100]": {"hops_in_a_repeat": 16, "repeat_A": {"[1-100]": 4.68, "[11-2-3]": 0.0}, "highest_hop": 7, "migration_barrier_eV": {"r²SCAN": 1.88, "PBEsol": 1.97, "RPBE": 1.75}}, "lowest_route_along_[11-2-3]": {"hops_in_a_repeat": 10, "repeat_A": {"[1-100]": 0.0, "[11-2-3]": 5.05}, "highest_hop": 4, "migration_barrier_eV": {"r²SCAN": 1.4, "PBEsol": 1.45, "RPBE": 1.32}}}, {"defect": "Zn as an interstitial, or on a site beside an interstitial Ru atom", "not_calculated": "The learned potential put this defect's forms, and any routes that it found, over 1 eV above another's."}], "result": {"in the perfect crystal": {"carried_in_r²SCAN_by": "Zn in place of Ru, with one Ru vacancy", "activation_energy_eV": {"r²SCAN": 4.71, "PBEsol": 4.98, "RPBE": 4.4}}, "along [1-100]": {"carried_in_r²SCAN_by": "Zn in place of Ru, with one Ru vacancy", "activation_energy_eV": {"r²SCAN": 4.02, "PBEsol": 4.27, "RPBE": 3.72}}, "along [11-2-3]": {"carried_in_r²SCAN_by": "Zn in place of Ru, with one Ru vacancy", "activation_energy_eV": {"r²SCAN": 3.53, "PBEsol": 3.75, "RPBE": 3.29}}, "easiest_top_over_the_lowest_state_in_the_perfect_crystal_eV": {"r²SCAN": 3.18, "PBEsol": 3.39, "RPBE": 2.95}, "easiest_direction_less_the_perfect_crystal_eV": {"r²SCAN": -1.18, "PBEsol": -1.24, "RPBE": -1.11}, "with_the_segregation_energy_counted": {"about": "That difference plus the segregation energy is the change in the activation energy of the flux of Zn, while it's dilute and in equilibrium with the perfect crystal. A strongly bound one soon fills its sites, and then gains less.", "easiest_direction_less_the_perfect_crystal_eV": {"r²SCAN": -1.53, "PBEsol": -1.59, "RPBE": -1.46}, "agreement": "The methods agree on the sign. In r²SCAN, PBEsol and RPBE that flux has a lower activation energy along the boundary. They span 0.13 eV, or 8% of the largest."}, "log10_rates": {"about": "The common logarithm of (kT/h) exp(−E/kT), per second, with that activation energy as E. The prefactor is assumed, and entropies and correlation are left out, so it may be off by a few powers of ten.", "at_100_C": {"easiest direction": {"r²SCAN": -34.8, "PBEsol": -37.8, "RPBE": -31.5, "spread": 6.3}, "perfect crystal": {"r²SCAN": -50.7, "PBEsol": -54.4, "RPBE": -46.5, "spread": 7.9}}, "at_400_C": {"easiest direction": {"r²SCAN": -13.3, "PBEsol": -14.9, "RPBE": -11.5, "spread": 3.4}, "perfect crystal": {"r²SCAN": -22.1, "PBEsol": -24.1, "RPBE": -19.8, "spread": 4.3}}}}, "structures": {"of": "Zn in place of Ru, with one Ru vacancy, at the boundary, relaxed in r²SCAN", "cell_A": [[9.3673, 5.0477, 0.0], [0.0, 10.0955, 0.0], [0.0, 0.0, 25.3809]], "boundary_at_z_A": 12.69, "symbols": "Ru Ru Ru Ru Ru Ru Ru Ru Ru Ru Ru Ru Ru Ru Ru Ru Ru Ru Ru Ru Ru Ru Ru Ru Ru Ru Ru Ru Ru Ru Ru Ru Ru Ru Ru Ru Ru Ru Ru Ru Ru Ru Ru Ru Ru Ru Ru Ru Ru Ru Ru Ru Ru Ru Ru Ru Ru Ru Ru Ru Ru Ru Ru Ru Ru Ru Ru Ru Ru Ru Ru Ru Ru Ru Ru Ru Ru Ru Ru Ru Ru Ru Ru Ru Ru Ru Ru Ru Ru Ru Ru Ru Ru Ru Ru Ru Ru Ru Ru Ru Ru Ru Ru Ru Ru Ru Ru Ru Ru Ru Ru Ru Ru Ru Ru Ru Ru Ru Ru Ru Ru Ru Ru Ru Ru Ru Ru Ru Ru Ru Ru Ru Ru Ru Ru Ru Ru Ru Ru Ru Ru Ru Ru Ru Ru Ru Ru Ru Ru Ru Ru Ru Ru Ru Ru Ru Ru Ru Ru Ru Ru Ru Ru Ru Ru Ru Ru Ru Ru Ru Ru Ru Ru Ru Zn", "lowest_form_A": [[0.76, 2.33, 0.0], [1.58, 4.86, 0.0], [3.11, 3.06, 1.25], [3.92, 0.54, 1.25], [3.11, 3.06, 24.13], [3.92, 0.54, 24.13], [0.76, 7.38, 0.0], [1.58, 9.9, 0.0], [3.11, 8.11, 1.25], [3.92, 5.59, 1.25], [3.11, 8.11, 24.13], [3.92, 5.59, 24.13], [5.45, 7.38, 0.0], [6.26, 9.9, 0.0], [7.79, 8.11, 1.25], [8.6, 5.59, 1.25], [7.79, 8.11, 24.13], [8.6, 5.59, 24.13], [5.45, 12.43, 0.0], [6.26, 14.95, 0.0], [7.79, 13.16, 1.25], [8.6, 10.64, 1.25], [7.79, 13.16, 24.13], [8.6, 10.64, 24.13], [1.58, 1.25, 2.33], [0.76, 3.77, 2.33], [3.91, 1.97, 3.51], [3.12, 4.5, 3.51], [1.56, 2.69, 4.63], [0.78, 0.17, 4.63], [3.91, 3.43, 5.79], [3.13, 0.91, 5.79], [0.79, 1.62, 6.92], [1.57, 4.14, 6.92], [3.13, 2.36, 8.06], [3.91, 4.86, 8.07], [0.78, 3.08, 9.19], [1.6, 0.56, 9.21], [3.93, 1.25, 10.34], [3.11, 3.8, 10.37], [1.54, 1.98, 11.46], [0.77, 4.51, 11.44], [3.12, 0.17, 12.68], [1.54, 1.98, 13.92], [0.76, 4.51, 13.93], [3.09, 3.82, 15.01], [3.91, 1.26, 15.02], [0.77, 3.08, 16.19], [1.56, 0.55, 16.19], [3.12, 2.36, 17.31], [3.91, 4.87, 17.3], [0.78, 1.62, 18.46], [1.56, 4.14, 18.47], [3.9, 3.43, 19.59], [3.12, 0.91, 19.59], [1.56, 2.69, 20.75], [0.78, 0.17, 20.75], [3.91, 1.97, 21.87], [3.12, 4.5, 21.87], [0.76, 3.77, 23.05], [1.58, 1.25, 23.05], [1.58, 6.3, 2.32], [0.76, 8.82, 2.33], [3.91, 7.02, 3.51], [3.12, 9.54, 3.51], [1.57, 7.74, 4.63], [0.78, 5.22, 4.63], [3.91, 8.48, 5.78], [3.12, 5.96, 5.79], [0.78, 6.67, 6.91], [1.57, 9.19, 6.91], [3.13, 7.39, 8.08], [3.9, 9.93, 8.08], [0.79, 8.12, 9.2], [1.54, 5.6, 9.21], [3.94, 6.29, 10.39], [3.12, 8.82, 10.36], [1.58, 7.04, 11.44], [0.78, 9.56, 11.45], [3.92, 7.77, 12.68], [3.1, 5.26, 12.7], [1.57, 7.04, 13.94], [0.78, 9.54, 13.93], [3.1, 8.83, 15.02], [3.91, 6.31, 15.0], [0.77, 8.11, 16.19], [1.56, 5.6, 16.19], [3.12, 7.4, 17.31], [3.9, 9.93, 17.29], [0.78, 6.67, 18.47], [1.56, 9.19, 18.47], [3.9, 8.48, 19.59], [3.12, 5.95, 19.59], [1.56, 7.74, 20.75], [0.78, 5.22, 20.75], [3.91, 7.02, 21.87], [3.12, 9.54, 21.87], [0.76, 8.82, 23.05], [1.58, 6.3, 23.06], [6.26, 6.3, 2.33], [5.45, 8.82, 2.33], [8.59, 7.02, 3.51], [7.8, 9.54, 3.51], [6.25, 7.74, 4.63], [5.47, 5.22, 4.63], [8.59, 8.48, 5.78], [7.81, 5.94, 5.8], [5.47, 6.66, 6.92], [6.25, 9.2, 6.94], [7.81, 7.4, 8.07], [8.6, 9.93, 8.06], [5.46, 8.13, 9.2], [6.26, 5.59, 9.2], [8.62, 6.31, 10.36], [7.8, 8.85, 10.37], [6.26, 7.03, 11.44], [5.51, 9.6, 11.47], [8.59, 7.78, 12.7], [7.8, 5.24, 12.67], [6.26, 7.03, 13.94], [5.45, 9.54, 13.94], [7.79, 8.84, 15.01], [8.62, 6.31, 15.0], [5.46, 8.12, 16.19], [6.25, 5.59, 16.18], [7.8, 7.41, 17.3], [8.59, 9.93, 17.31], [5.46, 6.66, 18.46], [6.24, 9.19, 18.46], [8.59, 8.48, 19.59], [7.8, 5.95, 19.59], [6.24, 7.74, 20.75], [5.46, 5.22, 20.75], [8.59, 7.02, 21.87], [7.8, 9.54, 21.87], [5.45, 8.82, 23.05], [6.26, 6.3, 23.05], [6.26, 11.35, 2.33], [5.45, 13.87, 2.33], [8.59, 12.07, 3.51], [7.8, 14.59, 3.51], [6.25, 12.78, 4.63], [5.47, 10.26, 4.64], [8.59, 13.52, 5.79], [7.81, 11.01, 5.79], [5.46, 11.72, 6.91], [6.24, 14.23, 6.93], [7.81, 12.44, 8.08], [8.59, 14.97, 8.08], [5.49, 13.17, 9.24], [6.27, 10.66, 9.19], [8.59, 11.38, 10.36], [7.77, 13.89, 10.37], [5.47, 14.58, 11.43], [8.61, 12.8, 12.68], [7.78, 10.3, 12.66], [6.27, 12.05, 13.85], [5.45, 14.61, 13.93], [7.78, 13.89, 14.98], [8.59, 11.37, 14.99], [5.47, 13.16, 16.15], [6.25, 10.66, 16.16], [7.8, 12.45, 17.3], [8.58, 14.97, 17.3], [5.46, 11.72, 18.46], [6.24, 14.24, 18.46], [8.59, 13.52, 19.59], [7.8, 11.0, 19.59], [6.24, 12.79, 20.75], [5.46, 10.26, 20.75], [8.59, 12.07, 21.87], [7.8, 14.59, 21.87], [5.44, 13.87, 23.05], [6.26, 11.35, 23.05], [3.94, 2.66, 12.68]], "top_of_the_easiest_route_A": [[0.76, 2.33, 0.0], [1.58, 4.86, 0.0], [3.11, 3.06, 1.25], [3.92, 0.54, 1.25], [3.11, 3.06, 24.13], [3.92, 0.54, 24.13], [0.76, 7.38, 0.0], [1.58, 9.9, 0.0], [3.11, 8.11, 1.25], [3.92, 5.59, 1.25], [3.11, 8.11, 24.13], [3.92, 5.59, 24.13], [5.45, 7.38, 0.0], [6.26, 9.9, 0.0], [7.79, 8.11, 1.25], [8.6, 5.59, 1.25], [7.79, 8.11, 24.13], [8.6, 5.59, 24.13], [5.45, 12.43, 0.0], [6.26, 14.95, 0.0], [7.79, 13.16, 1.25], [8.6, 10.64, 1.25], [7.79, 13.16, 24.13], [8.6, 10.64, 24.13], [1.58, 1.25, 2.33], [0.76, 3.77, 2.33], [3.9, 1.97, 3.51], [3.11, 4.5, 3.51], [1.55, 2.69, 4.63], [0.77, 0.17, 4.63], [3.89, 3.43, 5.79], [3.11, 0.91, 5.79], [0.76, 1.62, 6.92], [1.54, 4.14, 6.92], [3.1, 2.35, 8.08], [3.88, 4.88, 8.07], [0.76, 3.1, 9.22], [1.55, 0.54, 9.18], [3.9, 1.26, 10.36], [3.09, 3.82, 10.36], [0.72, 4.52, 11.5], [3.88, 2.7, 12.74], [3.09, 0.18, 12.73], [1.29, 3.36, 13.7], [3.23, 3.83, 15.11], [3.92, 1.27, 15.04], [0.8, 3.09, 16.19], [1.59, 0.55, 16.19], [3.14, 2.34, 17.31], [3.94, 4.88, 17.35], [0.8, 1.63, 18.45], [1.58, 4.14, 18.47], [3.92, 3.43, 19.6], [3.14, 0.91, 19.6], [1.57, 2.69, 20.75], [0.8, 0.17, 20.75], [3.92, 1.97, 21.88], [3.13, 4.5, 21.87], [0.77, 3.78, 23.05], [1.58, 1.25, 23.06], [1.58, 6.3, 2.33], [0.76, 8.82, 2.33], [3.9, 7.02, 3.51], [3.11, 9.54, 3.51], [1.55, 7.74, 4.62], [0.77, 5.22, 4.63], [3.89, 8.47, 5.78], [3.11, 5.95, 5.8], [0.77, 6.67, 6.92], [1.54, 9.19, 6.94], [3.1, 7.4, 8.08], [3.88, 9.93, 8.07], [0.75, 8.11, 9.19], [1.54, 5.58, 9.22], [3.89, 6.32, 10.37], [3.08, 8.83, 10.37], [1.55, 7.03, 11.44], [0.78, 9.53, 11.47], [3.92, 7.75, 12.69], [3.08, 5.19, 12.71], [1.57, 7.02, 13.95], [0.84, 9.55, 13.91], [3.1, 8.82, 15.01], [3.93, 6.33, 15.02], [0.79, 8.11, 16.18], [1.57, 5.58, 16.12], [3.14, 7.39, 17.31], [3.93, 9.91, 17.31], [0.81, 6.67, 18.45], [1.58, 9.2, 18.44], [3.92, 8.48, 19.6], [3.14, 5.96, 19.6], [1.57, 7.74, 20.76], [0.79, 5.21, 20.75], [3.92, 7.02, 21.87], [3.13, 9.54, 21.87], [0.77, 8.82, 23.05], [1.58, 6.3, 23.06], [6.26, 6.3, 2.33], [5.44, 8.82, 2.33], [8.58, 7.02, 3.51], [7.8, 9.54, 3.51], [6.23, 7.74, 4.63], [5.45, 5.21, 4.63], [8.57, 8.48, 5.79], [7.79, 5.95, 5.79], [5.45, 6.66, 6.92], [6.23, 9.19, 6.91], [7.79, 7.4, 8.06], [8.57, 9.92, 8.07], [5.43, 8.12, 9.19], [6.25, 5.59, 9.2], [8.55, 6.3, 10.36], [7.75, 8.85, 10.36], [6.22, 7.02, 11.43], [5.43, 9.55, 11.45], [8.52, 7.74, 12.64], [7.78, 5.23, 12.68], [6.28, 7.04, 13.93], [5.45, 9.55, 13.93], [7.83, 8.86, 15.01], [8.64, 6.32, 14.99], [5.51, 8.12, 16.17], [6.3, 5.61, 16.18], [7.84, 7.41, 17.31], [8.61, 9.92, 17.3], [5.49, 6.67, 18.46], [6.27, 9.19, 18.47], [8.6, 8.48, 19.59], [7.82, 5.96, 19.6], [6.26, 7.74, 20.75], [5.48, 5.22, 20.76], [8.6, 7.02, 21.87], [7.81, 9.55, 21.87], [5.45, 8.82, 23.06], [6.27, 6.3, 23.06], [6.26, 11.34, 2.32], [5.44, 13.87, 2.33], [8.58, 12.07, 3.51], [7.79, 14.59, 3.51], [6.24, 12.79, 4.63], [5.46, 10.26, 4.63], [8.58, 13.52, 5.78], [7.79, 11.0, 5.79], [5.44, 11.71, 6.91], [6.23, 14.23, 6.91], [7.78, 12.44, 8.07], [8.57, 14.97, 8.07], [5.44, 13.17, 9.2], [6.21, 10.65, 9.2], [8.58, 11.37, 10.38], [7.77, 13.88, 10.37], [6.22, 12.07, 11.45], [5.42, 14.59, 11.46], [8.6, 12.8, 12.71], [7.75, 10.28, 12.68], [6.25, 12.09, 13.94], [5.47, 14.61, 13.94], [7.82, 13.88, 15.02], [8.63, 11.38, 15.0], [5.49, 13.18, 16.2], [6.24, 10.65, 16.17], [7.83, 12.44, 17.3], [8.61, 14.98, 17.31], [5.48, 11.71, 18.47], [6.27, 14.24, 18.48], [8.61, 13.52, 19.58], [7.82, 11.0, 19.59], [6.26, 12.79, 20.75], [5.47, 10.26, 20.75], [8.6, 12.07, 21.87], [7.81, 14.59, 21.87], [5.45, 13.87, 23.05], [6.27, 11.35, 23.06], [1.53, 1.95, 11.52]]}, "run_times": ["search for forms and paths on the learned potential PET-MAD, 14 runs (95 to 176 atoms): 2 to 3,648 s each on 8 vCPUs (AMD EPYC, Intel Xeon).", "search for forms and paths on the learned potential PET-MAD, 2 runs (175 to 177 atoms): 1,318 to 8,142 s each on 16 vCPUs (AMD EPYC).", "force constants on the learned potential PET-MAD, from which DFT's optimiser starts, 13 runs (175 to 176 atoms): 55 to 293 s each on 8 vCPUs (AMD EPYC, Intel Xeon).", "r²SCAN relaxations of forms, paths and saddles in the DFT code, 14 runs (175 to 176 atoms): 14 to 187 s each on one H100.", "r²SCAN single point, with a search for lower electronic states, in the DFT code, 18 runs (175 to 176 atoms): 61 to 90 s each on one H100.", "PBEsol stresses of the perfect crystal, for its lattice, in the DFT code (2 atoms): 13 s on 16 vCPUs (AMD EPYC).", "PBEsol single point, with a search for lower electronic states, in the DFT code, 6 runs (175 to 176 atoms): 26 to 44 s each on one H100.", "RPBE stresses of the perfect crystal, for its lattice, in the DFT code (2 atoms): 13 s on 16 vCPUs (AMD EPYC).", "RPBE single point, with a search for lower electronic states, in the DFT code, 7 runs (175 to 176 atoms): 27 to 37 s each on one H100.", "r²SCAN single point, with a search for lower electronic states, in the DFT code (176 atoms): 61 s on one H200.", "PBEsol single point, with a search for lower electronic states, in the DFT code (176 atoms): 31 s on one H200.", "r²SCAN relaxations of forms, paths and saddles in the DFT code, 10 runs (95 to 96 atoms): 195 to 823 s each on 8 vCPUs (AMD EPYC 9755, Intel Xeon).", "r²SCAN single point, with a search for lower electronic states, in the DFT code, 6 runs (95 to 96 atoms): 676 to 1,959 s each on 8 vCPUs (AMD EPYC, AMD EPYC 9755).", "PBEsol single point, with a search for lower electronic states, in the DFT code, 4 runs (95 to 96 atoms): 238 to 548 s each on 8 vCPUs (AMD EPYC, AMD EPYC 9755, Intel Xeon).", "RPBE single point, with a search for lower electronic states, in the DFT code, 4 runs (95 to 96 atoms): 251 to 640 s each on 8 vCPUs (AMD EPYC, AMD EPYC 9755, Intel Xeon)."]}